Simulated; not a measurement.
{"series": "Adsorption of C6H6 on metals with adsorbed O", "what_changes": "the metal, with its usual cover of O", "about": "These values are gathered from the members' own records, and the series may have further members that aren't given here. A pair of members is compared in the methods that have both. The methods disagree on it if two put it in opposite orders, each by more than any stated margin, and it's otherwise too close to tell if one is within that margin. Signs are counted likewise. A percentage is null where the mean size is within the margin. Agreement between methods doesn't show that they're right.", "quantities": [{"quantity": "adsorption energy, in eV", "methods_and_checks": ["Plane-wave PAW DFT, with one adsorbate in a periodic slab's cell. A learned potential proposed the poses, r²SCAN+rVV10 relaxed the best, and the other functionals took its lowest structure, which they relaxed again on metals and left as it was elsewhere, so another form may be lower in them. Each value is for the lowest structure found in which the adsorbate stays whole, counted from the clean slab and the free adsorbate, and is negative for binding. A member that reacted in every start, or in effect in its lowest structure, is missing. Reactions weren't searched for and no barrier was calculated, so a member with no remark on a lower product may be only metastable too. Members can also differ in their cell, as each one's coverage shows, and unlike surfaces in their slab's thickness and in how fully they're ended."], "members": [{"member": "Mo(110), with half a layer of O in threefold hollows (2×1)", "note": "0.9 per nm²; no bond to the surface; its class is unchecked against measurements", "r²SCAN+rVV10": -0.75, "rev-vdW-DF2": -0.61, "vdW-DF2": -0.55}, {"member": "Ru(0001), with a quarter layer of O in hcp hollows (2×2)", "note": "1.0 per nm²; C bonded to the surface's Ru at 2.21 Å; its class is unchecked against measurements", "r²SCAN+rVV10": -1.16, "rev-vdW-DF2": -0.92, "vdW-DF2": -0.52}, {"member": "W(110), with half a layer of O in threefold hollows (2×1)", "note": "0.9 per nm²; no bond to the surface; its class is unchecked against measurements", "r²SCAN+rVV10": -0.71, "rev-vdW-DF2": -0.57, "vdW-DF2": -0.53}, {"member": "Ir(111), with a quarter layer of O in fcc hollows (2×2)", "note": "1.0 per nm²; C bonded to the surface's Ir at 2.14 Å, with 2 Ir–O bonds of the slab opened; its class is unchecked against measurements", "r²SCAN+rVV10": -1.77, "rev-vdW-DF2": -1.48, "vdW-DF2": 0.51}], "agreement": {"margin": 0.05, "all methods": {"on_each_member's_sign": {"agree": 3, "disagree": 1}, "on_each_pair's_order": {"agree": 0, "disagree": 3, "too_close_to_tell": 3}}, "rev-vdW-DF2 against r²SCAN+rVV10": {"on_each_member's_sign": {"agree": 4, "disagree": 0}, "on_each_pair's_order": {"agree": 5, "disagree": 0, "too_close_to_tell": 1}, "mean_difference": 0.202, "mean_absolute_difference_as_percent_of_the_mean_size": 18.5, "mean_absolute_difference_in_changes_between_members_as_percent_of_their_mean_size": 15.3}, "vdW-DF2 against r²SCAN+rVV10": {"on_each_member's_sign": {"agree": 3, "disagree": 1}, "on_each_pair's_order": {"agree": 0, "disagree": 3, "too_close_to_tell": 3}, "mean_difference": 0.825, "mean_absolute_difference_as_percent_of_the_mean_size": 75.2, "mean_absolute_difference_in_changes_between_members_as_percent_of_their_mean_size": 187.7}}}]}